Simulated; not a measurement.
{"formula": "Cs2PbAs2S6", "space_group": "P-3m1", "property": "orbital make-up of the electronic states", "method": {"name": "r²SCAN+rVV10, with Löwdin's projections of the states", "program": "our DFT code", "known_error": "In our tests on 61 crystals, our DFT code and VASP agreed within 0.05 eV on a centre and 1 point on a share nine times in ten, but another choice of orbitals often changes a share by 10 to 60% of itself, and typically moves a centre by 0.1 eV, or by 0.3 for an early metal's d and 0.7 for a metal's p."}, "notes": ["Our DFT code projects the states on free atoms' orbitals, made orthogonal by Löwdin's method, and our own script averages over energy, so counts and shares are approximate.", "A shell's centre is the mean energy of the middle 80% of its filled states, over all its element's atoms, and its marks are the means around their 10% and 90% points. Its count includes its share of the bonds, so a formally empty shell has one too.", "Energies are from the Fermi level, and states are counted down to −17 eV. A shell may have gaps between its marks, so its centre is a mean and needn't be a level. Weight in a distant band can pull a mark far out, and the centre too.", "Densities of states are of both spins, and are converged to about 5%, except beside narrow peaks and in dips. Those at the Fermi level are averaged over about 0.1 eV, so beside a steep edge they take in its tail.", "The empty d shell of Cs isn't projected on, though those of Ca, Sr and Ba are. So the other atoms' figures take in part of that weight, and can read up to about a fifth higher than they would beside one of those three.", "The rest of the states lies in shells that aren't named, such as most elements' outer s, or in no orbital, as between the atoms. Most metals' empty p shells aren't projected on, so their neighbours' counts and shares take in part of that weight.", "These states are calculated without spin–orbit coupling, which would split Cs 5p and Pb 6p."], "caution": "The crystal's structure or ground state is in some doubt; see the notes after the results.", "values": {"filled_shells": {"Cs 5p": {"electrons_per_atom": 6.0, "centre_eV": -7.67, "lower_mark_eV": -8.0, "upper_mark_eV": -7.3}, "Pb 6s": {"electrons_per_atom": 1.5, "centre_eV": -8.32, "lower_mark_eV": -12.8, "upper_mark_eV": -5.0}, "Pb 6p": {"electrons_per_atom": 1.8, "centre_eV": null, "lower_mark_eV": null, "upper_mark_eV": -1.8}, "As 4s": {"electrons_per_atom": 1.7, "centre_eV": -10.67, "lower_mark_eV": -14.7, "upper_mark_eV": -3.4}, "As 4p": {"electrons_per_atom": 2.8, "centre_eV": null, "lower_mark_eV": null, "upper_mark_eV": -1.2}, "S 3p": {"electrons_per_atom": 4.6, "centre_eV": -2.13, "lower_mark_eV": -5.5, "upper_mark_eV": -0.6}}, "states_at_the_fermi_level_per_eV_per_atom": 0.031, "mean_states_per_eV_per_atom_in_ranges_from_the_fermi_level": {"−1.5 to 0 eV": 0.78, "−0.3 to 0 eV": 0.13, "0 to 0.3 eV": 0.022, "0 to 1.5 eV": 0.12}, "shares_at_the_fermi_level_percent": {"S 3p": 94, "Pb 6s": 2, "As 4s": 1, "the rest": 3}, "states_at_the_fermi_level_per_eV_per_atom_of_its_element": {"Pb 6s": 0.008, "Pb 6p": 0.0, "As 4s": 0.001, "As 4p": 0.0, "S 3p": 0.053}}, "structure": {"cell": {"a": 6.909, "c": 7.832}, "sites": [["Cs", "2d", "1/3", "2/3", 0.3827], ["Pb", "1a", 0, 0, 0], ["As", "2d", "1/3", "2/3", 0.9155], ["S", "6i", 0.1706, 0.8294, 0.7747]], "relaxed_in": "r²SCAN+rVV10", "starting_structure": "a guess, made by putting other elements into a structure that a learned potential had relaxed, and scaling its cell"}, "ground_state": {"method": "r²SCAN+rVV10", "program": "our DFT code", "energy_above_hull_meV_per_atom": 68, "magnetic_order": "none"}, "notes_on_the_results": {"notes": ["Part of Pb 6p lies far down, among the s bands, which pull its lower mark down to −13.0 eV, and can pull its centre too, which comes out at −5.43 eV, so neither is given as a value.", "Part of As 4p lies far down, among the s bands, which pull its lower mark down to −12.2 eV, and can pull its centre too, which comes out at −4.51 eV, so neither is given as a value.", "Within 1.5 eV of the Fermi level the density of states, per eV and atom and averaged over about 0.1 eV, is highest (1.53) at −0.70 eV. It stays above half of that from −1.18 to −0.53 eV. Within 1.5 eV of the Fermi level it is lowest (0.000) at the upper end of that range.", "The remaining notes are on the crystal's structure and ground state.", "The crystal's relaxation began in space group P-3 with 11 atoms in the primitive cell, and ended within 0.03 Å of the higher symmetry of space group P-3m1.", "The ground state's bands, in r²SCAN+rVV10, touch or overlap only slightly, and that functional can close a real gap."]}, "run_times": {"this_property": ["Our DFT code, r²SCAN+rVV10 single point with density of states (11 atoms, 180 k-points, 1,089-point k-mesh for the density of states): 34 s on 16 vCPUs (Intel Xeon)."]}}